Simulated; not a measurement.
{"material": "Fd-3m MgAl₂O₄(110) on Immm RbO(001)", "family": "junctions of semiconductors and insulators", "design": {"substrate": "RbO", "film": "MgAl2O4", "fit": 1}, "method": "One abrupt interface between two stoichiometric slabs in vacuum, at 0 K, with the film strained to the substrate. Indices are on the axes of each space group's standard setting. Each crystal was relaxed beforehand in r²SCAN+rVV10 in VASP. The learned potential PET-MAD ranked its faces and endings, and with D3 chose the arrangement, and but for magnetic metals and some other magnets set the film's thinning and inner displacements and each slab's far face, which DFT holds as they are. r²SCAN+rVV10 in our DFT code (PAW, 480 eV, dipole correction) relaxed up to 6 Å on each side of the interface, and the same atoms of each slab alone, for up to three pairs of endings. The values are those of the pair with the highest work of separation less the cost of its two cuts, which is the potential's less what the bare slabs gain in DFT. Band edges are those of the unstrained bulk crystals in HSE06, plus any spin–orbit shift from r²SCAN in VASP, lined up by the atoms' potentials in each slab's middle, and followed to the interface along any field there.", "check_against_measurements": {"summary": "The valence offsets were compared with published measurements on 103 pairs, whatever face was measured, and the conduction offsets on 40, many of them derived from measured gaps. They were 0.91 and 0.93 eV off (root mean square). Half of the valence offsets were within 0.38 eV, but 19 missed by over 1 eV, and the worst by 3.9 eV. Sorted afterwards, those with a face that is said to be made neutral by a partly filled plane, or with a warning of a field, did no better than predicting no change, and those with a gap of over 6 eV were about 1.2 eV off. The work and the dipole are unchecked. About a fifth of the library was added after this comparison: most of its magnets, ordered alloys and semimetals, every crystal of over 24 atoms, and those with Pr, Nd or a noble gas.", "properties": {"valence offset": {"bar": "missed, with a mean error in a change of 0.92 eV, against a bar of 0.35 and 1.76 for predicting no change", "least_change_taken_as_resolved": "0.95 eV"}, "conduction offset": {"bar": "missed, with a mean error in a change of 0.70 eV, against a bar of 0.35 and 1.42 for predicting no change", "least_change_taken_as_resolved": "0.95 eV"}}}, "known_limit": "Our DFT code often warns that a k-mesh, which is shifted off Γ, lacks the crystal's symmetry. For 107 bulk crystals with that warning, the HSE06 gaps were within 0.1 eV of VASP's. Its effect on the slabs is untested.", "warnings": ["Nothing tests how far the two crystals would react in time, or whether this interface could be grown. Other faces, endings or oxygen contents can give very different values."], "caution": "Some of these results are doubtful; see the notes after them.", "substrate": {"formula": "RbO", "space_group": "Immm", "lattice_lengths_A": [4.14, 5.951, 7.025], "face": "(001)", "cells_in_the_ending": 1, "outer_planes_before_relaxing": "Rb, O₂ at 1.7 Å (the cut goes through a plane of Rb₂, and leaves it partly filled, with Rb)", "on_the_relaxed_bare_face": "each element's outermost atom lies at a depth of 0.0 Å for Rb and 1.5 Å for O", "hse06_gap_eV": 3.5, "r2scan_rvv10_gap_without_spin_orbit_coupling_eV": 2.21, "spin_orbit_coupling_included": true, "bare_ionisation_energy_eV": 2.16, "bare_electron_affinity_eV": -1.34}, "film": {"formula": "MgAl2O4", "space_group": "Fd-3m", "lattice_lengths_A": [8.062, 8.062, 8.062], "face": "(110)", "cells_in_the_ending": 1, "outer_planes_before_relaxing": "AlO, O at 0.3 Å, Mg₂Al₂O₄ at 1.6 Å, Al₂O₂ at 2.9 Å (the cut goes through a plane of Al₂O₂, and leaves it partly filled, with AlO)", "on_the_relaxed_bare_face": "each element's outermost atom lies at a depth of 0.0 Å for O, 0.4 Å for Al and 1.3 Å for Mg", "note": "The lattice lengths are the unstrained crystal's, and the bare levels the strained film's.", "hse06_gap_eV": 7.27, "r2scan_rvv10_gap_without_spin_orbit_coupling_eV": 6.22, "spin_orbit_coupling_included": false, "bare_ionisation_energy_eV": 8.67, "bare_electron_affinity_eV": 1.4}, "fit": "1 cell of MgAl₂O₄(110) on 2 of RbO(001), with [1-10] along [010], in 49.3 Å² and 146 atoms; the film is strained by +4.4% and +2.7% in the plane and −1.5% along its normal", "values": {"valence_offset_eV": -3.92, "conduction_offset_eV": -0.15, "work_of_separation_J_per_m2": 0.75, "shortest_distance_across_A": 1.82, "interface_dipole_eV": 2.6, "alignment": "between types I and II, as the two conduction edges are nearly level"}, "standard_errors": {}, "definitions": {"valence_offset_eV": "The film's valence edge less the substrate's.", "conduction_offset_eV": "The film's conduction edge less the substrate's.", "work_of_separation_J_per_m2": "The energy to part the interface into two relaxed slabs, with the film still strained.", "shortest_distance_across_A": "The shortest distance between an atom of the substrate and one of the film.", "interface_dipole_eV": "How far joining raises the film's levels against the substrate's, from where a common vacuum level puts them."}, "search": ["the learned potential PET-MAD, with D3's dispersion, relaxed 32 placings, and has a work of separation of 0.55 J/m² for this one", "RbO ends, before relaxing and in one cell of its face, in Rb, O₂ at 1.7 Å (the cut goes through a plane of Rb₂, and leaves it partly filled, with Rb)", "MgAl₂O₄ ends, before relaxing and in one cell of its face, in AlO, O at 0.3 Å, Mg₂Al₂O₄ at 1.6 Å, Al₂O₂ at 2.9 Å (the cut goes through a plane of Al₂O₂, and leaves it partly filled, with AlO)"], "other_endings": [], "bonding": "shortest distance across 1.82 Å (Al–O, the film's atom first); contacts within 1.17 times their covalent radii and 0.7 Å of both atoms' shortest: Al–O 2.0 per nm² at 1.82 Å, O–Rb 4.1 per nm² at 3.09–3.19 Å, Al–Rb 4.1 per nm² at 3.22–3.26 Å, Mg–Rb 4.1 per nm² at 3.23–3.54 Å", "structure": {"cell_A": [[0.0, 5.951, 0.0], [-8.28, 0.0, 0.0], [0.0, 0.0, 56.0]], "symbols": "Rb O O Rb Rb O O Rb Rb O O Rb Rb O O Rb Rb O O Rb Rb O O Rb Rb O O Rb Rb O O Rb Rb O O Rb Rb O O Rb Rb O O Rb Rb O O Rb O Al O Mg Mg Al Al O O O O O O Al Al O O Mg Mg Al Al O O O O O O Al Al O O Mg Mg Al Al O O O O O O Al Al O O Mg Mg Al Al O O O O O O Al Al O O Mg Mg Al Al O O O O O O Al Al O O Mg Mg Al Al O O O O O O Al Al O O Mg Mg Al Al O O O O O Al O", "substrate_atoms": 48, "positions_from_the_learned_potential_A": [[-0.01, 5.94, 7.29], [-2.08, 5.19, 8.87], [-2.08, 0.75, 8.87], [-0.01, 0.0, 10.6], [-2.07, 2.97, 10.49], [-0.0, 2.22, 12.29], [-0.0, 3.72, 12.29], [-2.07, 2.98, 14.0], [-0.0, 0.0, 14.07], [-2.07, 5.19, 15.79], [-2.07, 0.76, 15.79], [-0.0, 0.0, 17.51], [-2.07, 2.98, 17.58], [-0.0, 2.22, 19.3], [-0.0, 3.73, 19.3], [-2.07, 2.98, 21.03], [-0.0, 0.0, 21.09], [-2.12, 5.2, 22.77], [-2.11, 0.75, 22.77], [-0.0, 5.93, 24.55], [-2.17, 2.98, 24.49], [-4.13, 2.23, 26.39], [-4.13, 3.73, 26.43], [-1.82, 2.89, 27.79], [-4.15, 5.94, 7.29], [-6.22, 5.19, 8.87], [-6.22, 0.75, 8.87], [-4.15, 0.0, 10.6], [-6.21, 2.97, 10.49], [-4.14, 2.22, 12.29], [-4.14, 3.72, 12.29], [-6.21, 2.98, 14.0], [-4.14, 0.0, 14.07], [-6.21, 5.19, 15.79], [-6.21, 0.76, 15.79], [-4.14, 0.0, 17.51], [-6.21, 2.98, 17.58], [-4.14, 2.22, 19.3], [-4.14, 3.73, 19.3], [-6.21, 2.98, 21.03], [-4.14, 0.0, 21.09], [-6.17, 5.2, 22.77], [-6.17, 0.74, 22.77], [-4.13, 0.0, 24.74], [-6.06, 2.98, 24.46], [-8.25, 2.21, 25.92], [-8.25, 3.69, 25.95], [-6.43, 2.91, 27.71], [-2.23, 5.86, 48.71], [-3.86, 5.85, 48.26], [-5.68, 5.84, 48.33], [-0.75, 5.85, 47.41], [-2.94, 2.87, 47.07], [-6.01, 4.51, 46.99], [-6.01, 1.22, 46.99], [-4.04, 1.28, 47.07], [-7.78, 1.43, 47.07], [-4.04, 4.46, 47.08], [-7.78, 4.31, 47.07], [-5.73, 5.84, 45.73], [-5.96, 2.87, 46.07], [-8.02, 2.87, 45.93], [-3.8, 5.84, 45.64], [-1.9, 5.85, 45.64], [-1.64, 2.87, 45.67], [-4.85, 2.87, 44.38], [-7.07, 5.85, 44.31], [-1.73, 1.38, 44.36], [-1.73, 4.36, 44.36], [-8.11, 4.17, 44.34], [-3.69, 4.51, 44.33], [-8.11, 1.57, 44.34], [-3.69, 1.23, 44.33], [-1.65, 2.87, 43.1], [-1.88, 5.85, 43.1], [-3.83, 5.84, 42.96], [-7.97, 2.87, 42.96], [-6.02, 2.87, 42.81], [-5.79, 5.84, 42.81], [-0.68, 5.84, 41.55], [-2.84, 2.87, 41.55], [-5.9, 4.36, 41.55], [-5.9, 1.38, 41.55], [-3.96, 1.21, 41.55], [-7.84, 1.55, 41.55], [-3.97, 4.53, 41.55], [-7.84, 4.18, 41.55], [-5.79, 5.84, 40.29], [-6.02, 2.87, 40.29], [-7.97, 2.87, 40.15], [-3.83, 5.84, 40.15], [-1.88, 5.85, 40.01], [-1.65, 2.87, 40.01], [-4.82, 2.87, 38.74], [-6.98, 5.85, 38.74], [-1.76, 1.38, 38.74], [-1.76, 4.36, 38.74], [-8.1, 4.19, 38.74], [-3.7, 4.53, 38.74], [-8.11, 1.56, 38.74], [-3.7, 1.21, 38.74], [-1.65, 2.87, 37.48], [-1.88, 5.85, 37.48], [-3.83, 5.84, 37.34], [-7.97, 2.87, 37.34], [-6.02, 2.87, 37.2], [-5.79, 5.84, 37.2], [-0.68, 5.84, 35.94], [-2.84, 2.87, 35.94], [-5.9, 4.36, 35.94], [-5.9, 1.38, 35.94], [-3.96, 1.21, 35.94], [-7.84, 1.55, 35.94], [-3.97, 4.53, 35.94], [-7.84, 4.18, 35.94], [-5.79, 5.84, 34.67], [-6.02, 2.87, 34.67], [-7.97, 2.87, 34.53], [-3.83, 5.84, 34.53], [-1.88, 5.85, 34.39], [-1.65, 2.87, 34.39], [-4.86, 2.87, 33.19], [-7.06, 5.84, 33.19], [-1.71, 1.37, 33.14], [-1.71, 4.36, 33.14], [-8.1, 4.16, 33.12], [-3.67, 4.49, 33.11], [-8.09, 1.58, 33.12], [-3.67, 1.25, 33.1], [-1.63, 2.87, 31.82], [-1.85, 5.84, 31.85], [-3.76, 5.84, 31.79], [-8.05, 2.87, 31.55], [-5.79, 2.87, 31.38], [-5.72, 5.84, 31.76], [-0.73, 5.85, 30.1], [-3.28, 2.86, 30.88], [-5.95, 4.53, 30.5], [-5.95, 1.2, 30.49], [-4.02, 1.2, 30.36], [-7.73, 1.46, 30.39], [-4.01, 4.53, 30.37], [-7.73, 4.28, 30.39], [-5.7, 5.84, 29.13], [-3.82, 5.83, 29.09], [-2.15, 5.86, 28.74]], "relaxed_positions_A": [[-0.01, 5.94, 7.29], [-2.08, 5.19, 8.87], [-2.08, 0.75, 8.87], [-0.01, 0.0, 10.6], [-2.07, 2.97, 10.49], [-0.0, 2.22, 12.29], [-0.0, 3.72, 12.29], [-2.07, 2.98, 14.0], [0.0, 0.0, 14.07], [-2.07, 5.19, 15.79], [-2.07, 0.76, 15.79], [0.0, 0.0, 17.51], [-2.07, 2.98, 17.58], [0.0, 2.22, 19.3], [0.0, 3.73, 19.3], [-2.07, 2.98, 21.03], [0.0, 0.0, 21.09], [-2.1, 5.2, 22.82], [-2.09, 0.75, 22.85], [0.06, 5.91, 24.58], [-1.93, 3.0, 24.52], [-3.7, 3.75, 26.49], [-4.5, 4.75, 27.25], [-1.35, 3.0, 27.91], [-4.15, 5.94, 7.29], [-6.22, 5.19, 8.87], [-6.22, 0.75, 8.87], [-4.15, 0.0, 10.6], [-6.21, 2.97, 10.49], [-4.14, 2.22, 12.29], [-4.14, 3.72, 12.29], [-6.21, 2.98, 14.0], [-4.14, 0.0, 14.07], [-6.21, 5.19, 15.79], [-6.21, 0.76, 15.79], [-4.14, 0.0, 17.51], [-6.21, 2.98, 17.58], [-4.14, 2.22, 19.3], [-4.14, 3.73, 19.3], [-6.21, 2.98, 21.03], [-4.14, 0.0, 21.09], [-6.13, 5.21, 22.8], [-6.13, 0.76, 22.82], [-4.06, -0.03, 24.71], [-5.95, 3.02, 24.39], [-8.04, 2.18, 25.87], [-8.0, 3.66, 25.94], [-6.19, 2.72, 27.66], [-2.33, 5.76, 48.61], [-3.96, 5.75, 48.16], [-5.78, 5.75, 48.22], [-0.85, 5.75, 47.31], [-3.04, 2.77, 46.96], [-6.11, 4.42, 46.89], [-6.11, 1.13, 46.89], [-4.14, 1.18, 46.97], [-7.88, 1.33, 46.97], [-4.14, 4.37, 46.97], [-7.88, 4.22, 46.97], [-5.83, 5.75, 45.63], [-6.06, 2.77, 45.96], [-8.12, 2.77, 45.83], [-3.89, 5.75, 45.54], [-2.0, 5.75, 45.54], [-1.74, 2.77, 45.56], [-4.95, 2.77, 44.27], [-7.17, 5.75, 44.21], [-1.83, 1.28, 44.26], [-1.83, 4.26, 44.26], [-8.21, 4.07, 44.24], [-3.79, 4.41, 44.23], [-8.21, 1.48, 44.24], [-3.79, 1.13, 44.23], [-1.75, 2.77, 43.0], [-1.98, 5.75, 43.0], [-3.93, 5.75, 42.85], [-8.07, 2.77, 42.85], [-6.12, 2.77, 42.71], [-5.89, 5.75, 42.71], [-0.78, 5.75, 41.45], [-2.94, 2.77, 41.45], [-6.0, 4.26, 41.45], [-6.0, 1.28, 41.45], [-4.06, 1.11, 41.45], [-7.94, 1.46, 41.45], [-4.07, 4.43, 41.45], [-7.94, 4.09, 41.45], [-5.89, 5.75, 40.19], [-6.12, 2.77, 40.19], [-8.07, 2.77, 40.05], [-3.93, 5.75, 40.05], [-1.98, 5.75, 39.9], [-1.75, 2.77, 39.9], [-4.92, 2.77, 38.64], [-7.08, 5.75, 38.64], [-1.86, 1.28, 38.64], [-1.86, 4.26, 38.64], [-8.2, 4.09, 38.64], [-3.8, 4.43, 38.64], [-8.21, 1.46, 38.64], [-3.8, 1.11, 38.64], [-1.75, 2.77, 37.38], [-1.98, 5.75, 37.38], [-3.93, 5.75, 37.24], [-8.07, 2.77, 37.24], [-6.12, 2.77, 37.1], [-5.89, 5.75, 37.1], [-0.78, 5.75, 35.83], [-2.94, 2.77, 35.83], [-6.0, 4.26, 35.83], [-6.0, 1.28, 35.83], [-4.06, 1.11, 35.83], [-7.94, 1.46, 35.83], [-4.07, 4.43, 35.83], [-7.94, 4.09, 35.83], [-5.89, 5.75, 34.57], [-6.12, 2.77, 34.57], [-8.07, 2.77, 34.43], [-3.93, 5.75, 34.43], [-1.98, 5.75, 34.29], [-1.75, 2.77, 34.29], [-4.95, 2.78, 33.04], [-7.18, 5.74, 33.1], [-1.83, 1.28, 33.03], [-1.83, 4.26, 33.03], [-8.21, 4.06, 33.04], [-3.77, 4.41, 33.03], [-8.21, 1.48, 33.04], [-3.78, 1.13, 33.02], [-1.74, 2.77, 31.72], [-1.97, 5.75, 31.76], [-3.87, 5.74, 31.64], [-8.12, 2.77, 31.48], [-6.04, 2.77, 31.34], [-5.84, 5.72, 31.7], [-0.83, 5.78, 30.04], [-3.22, 2.7, 30.52], [-6.11, 4.44, 30.42], [-6.08, 1.09, 30.44], [-4.18, 1.09, 30.27], [-7.86, 1.37, 30.31], [-4.15, 4.36, 30.27], [-7.89, 4.18, 30.3], [-5.9, 5.75, 29.12], [-3.98, 5.53, 28.82], [-2.26, 5.82, 28.75]], "largest_force_eV_per_A": 0.064}, "notes_on_the_results": {"warnings": ["Alone, the slab of RbO has states deep in its gap, as a face that isn't fully reconstructed does. Its bare levels, the dipole and the work may therefore be far from a real surface's, and so may the line-up where the crystals hardly bond.", "MgAl₂O₄'s bare levels, and so the dipole, are those of its partly filled plane, and may be far from a real surface's. So may the line-up, where the crystals hardly bond.", "The joined cell has rearranged, moving an atom of O in RbO by 1.6 Å, and another search could end elsewhere."]}, "run_times": ["structure search with the learned potential PET-MAD and D3 (146 atoms): 484 s on 16 vCPUs (AMD EPYC).", "r²SCAN+rVV10 potentials and edges of a bulk crystal in our DFT code, 2 runs (4 to 14 atoms): 4 to 5 s each on 16 vCPUs (AMD EPYC).", "HSE06 band edges of a bulk crystal in our DFT code, 2 runs (4 to 14 atoms): 6 to 11 s each on 16 vCPUs (AMD EPYC, Intel Xeon).", "r²SCAN+rVV10 relaxation of a slab in our DFT code, 4 runs (48 to 146 atoms): 363 to 8,261 s each on 16 vCPUs (AMD EPYC, Intel Xeon).", "r²SCAN+rVV10 single point of a slab in our DFT code, 2 runs (48 to 146 atoms): 79 to 1,195 s each on 16 vCPUs (AMD EPYC, Intel Xeon).", "r²SCAN+rVV10 relaxation of a slab in our DFT code (98 atoms): 85 s on 16 vCPUs (Intel Xeon).", "r²SCAN+rVV10 single point of a slab in our DFT code (98 atoms): 78 s on 16 vCPUs (Intel Xeon)."]}